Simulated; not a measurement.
{"property": "segregation of a dopant, solute or vacancy to a planar fault", "host": "SiC", "host_structure": "zinc-blende", "fault": "coherent twin boundary on (1 1 1)", "guest": "N on a site of Si, at a charge of +1", "series": ["Guests on sites of Si at the coherent twin boundary on (1 1 1) in zinc-blende SiC"], "definition": "A segregation energy is that of the cell with the guest at a site, less that with it at the reference, 8.5 Å from the fault's middle. A negative one means that the fault binds the guest. The twin is a rotated one, which keeps the crystal's polarity. The cell has a uniform background of opposite charge, and no free carriers. The record is for this charge alone, which needn't be the stable one. The fault is polar: in r²SCAN an electron's potential energy steps by +0.128 eV across it, as the height rises towards the cation face. So a positive guest lies 0.128 eV higher anywhere below the fault, until free carriers screen the step. Its energies are shifted to count from the crystal on the other side, with the repeated cell's own field taken out. Every method takes r²SCAN's step, so they agree more than they otherwise would.", "method": "r²SCAN, with plane waves and PAW, in a fixed periodic cell of 336 sites, in which the faults lie 18 Å apart and the guest 10.7 Å from its images. The learned potential PET-MAD, which knows no charge, relaxed 24 starts, with the guest or its neighbours pushed off each site. r²SCAN relaxed every atom, from each ideal site, shaken and without symmetry. The plane waves faded out smoothly about a cutoff of 510 eV, with Gaussian smearing of 0.01 eV, and energies are taken to zero width. The k-mesh was 2×2×1, shifted off Γ. The DFT code's search for lower electronic states ran on each final structure, and included magnetic ones. HSE06 and PBEsol repeated the main sites as single points on r²SCAN's structures, at 480 and 480 eV. The structures were scaled by 1.000 for PBEsol, which brings the pure host to that functional's own volume. There is no spin–orbit coupling, and no vibration or temperature. Neighbours are listed out to 2.30 Å, or to 1.22 times the nearest one's distance if that is more.", "known_errors": "No segregation energy has been checked against a measurement. Wider or longer cells moved ten guests' energies by 0.003 eV (3%) on average, and at most by 0.019. A search with about three times the starts, and harder shakes, changed one of 32 cases drawn at random by over 0.01 eV: an interstitial H, by 0.08. None of those guests had a lone pair.", "segregation_energy_on_the_site_nearest_the_fault's_middle_eV": {"r2SCAN": 0.142, "HSE06": 0.143, "PBEsol": 0.145}, "agreement": "The methods agree on the sign. They span 0.003, or 2% of their mean size.", "lowest_site_near_the_fault": {"height_ang": 1.57, "segregation_energy_eV": {"r2SCAN": 0.004, "HSE06": -0.003, "PBEsol": -0.002}}, "sites": [{"height_ang": -0.95, "segregation_energy_eV": {"r2SCAN": 0.142, "HSE06": 0.143, "PBEsol": 0.145}, "r2SCAN": {"without_the_guest": {"stacking": "hexagonal", "neighbours_ang": "3 C at 1.888, 1 C at 1.893", "bader_charge_e": 2.88}, "neighbours_ang": "3 C at 1.682, 1 C at 1.714", "move_off_the_site_ang": 0.01, "bader_charge_e": -0.61, "gap_on_a_mesh_that_misses_the_band_edges_eV": 1.76}}, {"height_ang": 1.57, "segregation_energy_eV": {"r2SCAN": 0.004, "HSE06": -0.003, "PBEsol": -0.002}, "r2SCAN": {"without_the_guest": {"stacking": "cubic", "neighbours_ang": "4 C at 1.885", "bader_charge_e": 2.9}, "neighbours_ang": "4 C at 1.679", "move_off_the_site_ang": 0.0, "bader_charge_e": -0.62, "gap_on_a_mesh_that_misses_the_band_edges_eV": 1.72}}, {"height_ang": -3.47, "segregation_energy_eV": {"r2SCAN": 0.145}, "r2SCAN": {"without_the_guest": {"stacking": "cubic", "neighbours_ang": "4 C at 1.886", "bader_charge_e": 2.89}, "neighbours_ang": "1 C at 1.679, 3 C at 1.689", "move_off_the_site_ang": 0.01, "bader_charge_e": -0.61, "gap_on_a_mesh_that_misses_the_band_edges_eV": 1.76}}, {"height_ang": 4.09, "segregation_energy_eV": {"r2SCAN": 0.008}, "r2SCAN": {"without_the_guest": {"stacking": "cubic", "neighbours_ang": "4 C at 1.886", "bader_charge_e": 2.89}, "neighbours_ang": "1 C at 1.679, 3 C at 1.689", "move_off_the_site_ang": 0.0, "bader_charge_e": -0.61, "gap_on_a_mesh_that_misses_the_band_edges_eV": 1.76}}, {"height_ang": 6.6, "segregation_energy_eV": {"r2SCAN": 0.001}, "r2SCAN": {"without_the_guest": {"stacking": "cubic", "neighbours_ang": "4 C at 1.886", "bader_charge_e": 2.89}, "neighbours_ang": "1 C at 1.679, 3 C at 1.689", "move_off_the_site_ang": 0.0, "bader_charge_e": -0.61, "gap_on_a_mesh_that_misses_the_band_edges_eV": 1.76}}, {"height_ang": -8.5, "role": "the reference", "stands_at_eV": 0.128, "r2SCAN": {"without_the_guest": {"stacking": "cubic", "neighbours_ang": "4 C at 1.886", "bader_charge_e": 2.89}, "neighbours_ang": "1 C at 1.679, 3 C at 1.689", "move_off_the_site_ang": 0.0, "bader_charge_e": -0.61, "gap_on_a_mesh_that_misses_the_band_edges_eV": 1.76}}], "clean_fault_r2SCAN": {"energy_mJ_per_m2": -2.4, "expansion_along_the_normal_ang": 0.007, "volume_for_each_site_ang3": 10.34}, "perfect_crystal_r2SCAN": {"space_group": "F-43m (216)", "unstrained_cell_to_which_the_indices_refer": {"a_ang": 4.356, "b_ang": 4.356, "c_ang": 4.356, "alpha": 90.0, "beta": 90.0, "gamma": 90.0}, "bulk_modulus_at_fixed_shape_and_sites_GPa": 227, "unstrained_gap_eV": 1.72}, "structures_r2SCAN": {"about": "The atoms are those nearest the guest, in Å from it, with z along the fault's normal.", "cell_ang": [[9.241, -5.336, 0.0], [0.0, 10.671, 0.0], [0.0, 0.0, 35.227]], "at_a_height_of_-0.95_ang": ["N 0.000 0.000 0.000", "C 1.375 0.794 -0.555", "C 0.000 -1.588 -0.555", "C -1.376 0.794 -0.555", "C 0.000 0.000 1.714", "Si 1.500 0.866 -2.496", "Si 0.000 -1.732 -2.496", "Si -1.500 0.866 -2.496", "Si 1.492 2.656 0.035", "Si 3.046 -0.036 0.035", "Si -1.554 -2.620 0.035", "Si 1.554 -2.621 0.035", "Si -3.047 -0.036 0.035", "Si -1.492 2.656 0.035", "Si 1.547 0.893 2.481", "Si 0.000 -1.786 2.481", "Si -1.547 0.893 2.481"], "at_the_reference": ["N 0.000 0.000 0.000", "C 0.000 0.000 1.679", "C 1.378 0.796 -0.564", "C 0.000 -1.592 -0.564", "C -1.379 0.796 -0.564", "Si -1.545 -0.892 2.463", "Si 1.545 -0.892 2.463", "Si 0.000 1.784 2.463", "Si 1.499 0.865 -2.508", "Si 0.000 -1.731 -2.507", "Si -1.499 0.865 -2.507", "Si 1.497 2.654 0.017", "Si 3.047 -0.031 0.016", "Si -1.550 -2.624 0.017", "Si 1.550 -2.624 0.017", "Si -3.048 -0.031 0.016", "Si -1.498 2.654 0.017"]}, "run_times": ["r²SCAN relaxation of the perfect crystal, in the DFT code (2 atoms): 8 s on 8 vCPUs (AMD EPYC).", "r²SCAN relaxation of a fault, with single points of it and of the perfect crystal, in the DFT code, 2 runs (28 to 56 atoms): 40 to 128 s each on 16 vCPUs (AMD EPYC).", "a search of a guest's sites and forms on the learned potential PET-MAD (336 atoms): 214 s on 16 vCPUs (AMD EPYC).", "r²SCAN runs of the wide cell without a guest, in the DFT code, 2 runs (336 atoms): 17 to 84 s each on 16 vCPUs (AMD EPYC).", "r²SCAN relaxation and single point of a guest at one site, in the DFT code, 6 runs (336 atoms): 294 to 314 s each on 16 vCPUs (AMD EPYC).", "HSE06 single points on r²SCAN's structures, in the DFT code (336 atoms): 67 s on one H100.", "PBEsol search for the perfect crystal's volume, in the DFT code (2 atoms): 3 s on 8 vCPUs (AMD EPYC).", "PBEsol single points on r²SCAN's structures, in the DFT code, 3 runs (336 atoms): 163 to 182 s each on 16 vCPUs (AMD EPYC)."]}